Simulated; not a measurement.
{"series": "Thermal ALD from [RhCl(CO)2]2 and Si2H6", "what_changes": "the film or its face", "about": "These values are gathered from the members' own records, and the series may have further members that aren't given here. A pair of members is compared in the methods that have both. The methods disagree on it if two put it in opposite orders, each by more than any stated margin, and it's otherwise too close to tell if one is within that margin. Signs are counted likewise. A percentage is null where the mean size is within the margin. Agreement between methods doesn't show that they're right.", "quantities": [{"quantity": "the lowest temperature at which the film grows, limited or not, in K", "methods_and_checks": ["Our own mean-field simulations of thermal ALD on one face of the film, every 25 °C from 50 to 650 °C, with rate constants from plane-wave DFT: rev-vdW-DF2's structures and vibrations, and each functional's single points. Doses are 10 Pa of the precursor for 2 s and 100 Pa of each co-reactant for 10 s. optB88-vdW is close kin to rev-vdW-DF2, and RPBE has no dispersion, which can give a molecule a false barrier to landing. The model has only the film's own surface and buries free carbon only where a quantity says so, so it can miss the decomposition that ends a real window. It assumes that by-products never return, so that an uphill cycle can run, that a dose of Si or B limits itself, and that just one layer of a compound film can react in a cycle, and mixes freely. It also assumes that H and a co-reactant's own species don't crowd the precursor's, though in DFT's layers they do. Many windows rest on that, so a note gives rev-vdW-DF2's value with shared crowding where it differs. Each cycle has its own list of steps, whose choice can change a carbon-bearing precursor's growth hundreds of times, and decide whether there is any. A full layer can jam, since a step's products need their whole size in it, which can give a false lack of growth. Growth counts as the film's where it's near its composition, the precursor doesn't go on depositing with its residues, and no one foreign solid stays favoured, with over one atom a nm² of its foreign elements on the face, through all the doses (in unlimited growth, the precursor's) of the last cycle, or of most of the last ones where they swing. One usually is after some dose, so a real film may be impure. Growth doesn't count as self-limited where a longer dose of the precursor, or of a co-reactant with Al or Zn, was found to raise the deposit steeply, to several layers. All four functionals put every checked deposition from a halide, a carbonyl or RuO4 too far uphill, by about half of its enthalpy's mean size, so a lack of growth, or etching, may be false even where they agree. This model missed our pass mark against published processes (70% of each outcome right, and temperatures within 50 K, better than guessing their median and 75% in order). So did an earlier version, whose cases guided its changes. It ran at its own doses, on flat faces, and is fitted to no case, but wasn't built blind to any. Growth counted, self-limited or not, at any temperature that the paper tried, unless one foreign solid stayed favoured. The figures are rev-vdW-DF2's. Its new cases are too few for a pass. Of 6 processes that grew the metal, it grew it in 3, but all of those are just old cases with one more dose. In 6 that grew an oxide or a nitride, it grew no metal, but nothing else either. For 7 precursors, its temperatures of decomposition were a mean 219 K from the published ones (42% of the absolute temperature; +162 K with its sign), or 120 K (23%; +40 K) if their carbon can become graphite, against 85 K for guessing their median. Many of the published ones are only upper bounds, and one is disputed. On the old cases, which are no test of the changes, it grew the metal in 19 of the 24 that did (RPBE in 4, and rev-vdW-DF2 in 2 if every adsorbate crowds every other), and wrongly in 3 of the 11 that didn't. It was off by 78 K (16%; +58 K) in 18 lowest reported temperatures of growth, against 47 K for guessing, and by 267 K (50%; +255 K) in 8 of decomposition, or 126 K (24%; +37 K) with graphite, against 86 K. Temperatures outside 50 to 650 °C count as those ends, and without graphite 9 of the 15 precursors didn't decompose below 650 °C. Most of the processes that grew the metal burn the ligands of Ru, Rh or Ir, and none confirms the model's growth from a chloride, or of a silicide or an aluminide. The model also missed our pass mark on published processes for Co, Cu, Ni, Pt, W and four nitrides, with no silicide or aluminide among them. They were listed beforehand, but the model was then changed after runs on closely related cycles, and a few weren't calculated. In rev-vdW-DF2 it grew the metal in 13 of 15 that did (7 if every adsorbate crowds every other, and 4 in RPBE), though two of those were only a Cu precursor's own decomposition. The count stayed at 13 until more of nitrogen's steps were added, which made it 14, but that came after these results had been seen, so the gain is no test. It grew the metal in just 2 of 12 more that had been set aside as poorer tests. It grew a conducting nitride in 2 of 10 that did, and only from 450 °C. Of 28 that gave an oxide, another nitride or nothing, it wrongly grew the conductor in 11 (4 with that crowding), and nothing in 14. With O₂ or O₃ as the only co-reactant, all 12 processes of Co, Cu, Ni and W really gave oxides, but it gave the metal in 7. It was off by a mean 122 K (23% of the absolute temperature; +89 K with its sign) in 11 lowest reported temperatures of growth, most of all on the nitrides, against 79 K for guessing their median. In 11 temperatures of decomposition, many only bounds and none on Cu or Ni, it was off by 264 K (51%; +264 K), or 135 K (26%; +84 K) with graphite, against 66 K. Those figures count as 650 °C the 2 that didn't grow below that, and the 7 that didn't decompose (1 with graphite)."], "members": [{"member": "MnP-type RhSi(011)", "note": "With shared crowding, 423 K. Any metal from the precursor by itself grows at this compound face's rates, though it would soon cover the face, so such growth may be false. The precursor's carbon has no sink in the model's main runs, so any that stays shuts the face, and limits the growth by assumption. A lack of deposition by the precursor alone, or a window's upper end, is therefore no sign that it's stable. In the other limit, if its carbon can also become graphite with no barrier, which may be too easy, the precursor alone first goes on depositing at 325 °C in rev-vdW-DF2. Only bare C atoms and chains become graphite, so any other fragments can jam the face, and delay that by over 100 K. RhCl3 (which is assumed to be as volatile as RhI3) leaves as fast as its vapour pressure in the model allows at 550 to 625 °C in r²SCAN+rVV10. That rate is an upper bound, and the pressure can be several powers of ten off, so any etching, onset or end of growth there is unsure. In rev-vdW-DF2 at 275 °C more of the metal goes into Rh3Si4 than into RhSi. It counts as the film because the whole deposit is within 9 at.% of its composition. In rev-vdW-DF2 at 250 to 400 °C a dose converts or removes nearly all of the main solid in the one layer within reach, so with a deeper reach it might go on. Near or below the simulated amounts of Cl*, DFT's layers rebuild the face or react, so their saturation is unsure, and a real face may go on reacting.", "rev-vdW-DF2": 398.0, "r²SCAN+rVV10": 423.0, "optB88-vdW": 398.0, "RPBE": 398.0}, {"member": "Rh(100)", "note": "With shared crowding, none. The cycles already deposit from 348 K in rev-vdW-DF2 (solid RhSi), 348 K in r²SCAN+rVV10 (solid RhSi), 323 K in optB88-vdW (solid RhSi) and 323 K in RPBE (solid RhSi), and only the favouring of that solid keeps this from counting. How much of it would form wasn't calculated. The precursor's carbon has no sink in the model's main runs, so any that stays shuts the face, and limits the growth by assumption. A lack of deposition by the precursor alone, or a window's upper end, is therefore no sign that it's stable. Only bare C atoms and chains become graphite, so any other fragments can jam the face, and delay that by over 100 K. RhCl3 (which is assumed to be as volatile as RhI3) leaves as fast as its vapour pressure in the model allows at 475 to 575 °C in rev-vdW-DF2; 550 to 650 °C in r²SCAN+rVV10; 525 to 650 °C in optB88-vdW. That rate is an upper bound, and the pressure can be several powers of ten off, so any etching, onset or end of growth there is unsure. It may be saturated, since one layer of Si or B can reduce about 70. At 75 °C in optB88-vdW the cycles don't settle, but swing, and their mean is given. Such swings need the model's uniform layer, and may not be real.", "rev-vdW-DF2": 523.0, "r²SCAN+rVV10": 573.0, "optB88-vdW": 498.0, "RPBE": 448.0}, {"member": "Rh(111)", "note": "With shared crowding, none. The cycles already deposit from 373 K in rev-vdW-DF2 (solid RhSi), 398 K in r²SCAN+rVV10 (solid RhSi), 373 K in optB88-vdW (solid RhSi) and 323 K in RPBE (solid RhSi), and only the favouring of that solid keeps this from counting. How much of it would form wasn't calculated. The precursor's carbon has no sink in the model's main runs, so any that stays shuts the face, and limits the growth by assumption. A lack of deposition by the precursor alone, or a window's upper end, is therefore no sign that it's stable. In the other limit, if its carbon can also become graphite with no barrier, which may be too easy, the precursor alone first goes on depositing at 250 °C in rev-vdW-DF2. Only bare C atoms and chains become graphite, so any other fragments can jam the face, and delay that by over 100 K. RhCl3 (which is assumed to be as volatile as RhI3) leaves as fast as its vapour pressure in the model allows at 475 to 650 °C in rev-vdW-DF2; 550 to 650 °C in r²SCAN+rVV10; 525 to 650 °C in optB88-vdW. That rate is an upper bound, and the pressure can be several powers of ten off, so any etching, onset or end of growth there is unsure. It may be saturated, since one layer of Si or B can reduce about 70.", "rev-vdW-DF2": 548.0, "r²SCAN+rVV10": 598.0, "optB88-vdW": 548.0, "RPBE": 523.0}, {"member": "Rh(211)", "note": "With shared crowding, none. The cycles already deposit from 323 K in rev-vdW-DF2 (solid RhSi), 373 K in r²SCAN+rVV10 (solid RhSi), 323 K in optB88-vdW (solid RhSi) and 348 K in RPBE (solid RhSi), and only the favouring of that solid keeps this from counting. How much of it would form wasn't calculated. In the model all sites are alike, and each fragment and top has the best place that was found, so on this face every site can act as the step's edge, and the terraces have no paths of their own. The precursor's carbon has no sink in the model's main runs, so any that stays shuts the face, and limits the growth by assumption. A lack of deposition by the precursor alone, or a window's upper end, is therefore no sign that it's stable. In the other limit, if its carbon can also become graphite with no barrier, which may be too easy, the precursor alone first goes on depositing at 175 °C in rev-vdW-DF2. Only bare C atoms and chains become graphite, so any other fragments can jam the face, and delay that by over 100 K. RhCl3 (which is assumed to be as volatile as RhI3) leaves as fast as its vapour pressure in the model allows at 475 to 575 °C in rev-vdW-DF2; 550 to 650 °C in r²SCAN+rVV10; 525 to 650 °C in optB88-vdW. That rate is an upper bound, and the pressure can be several powers of ten off, so any etching, onset or end of growth there is unsure. It may be saturated, since one layer of Si or B can reduce about 70. At 50 °C in rev-vdW-DF2; 100 °C in r²SCAN+rVV10 the cycles don't settle, but swing, and their mean is given. Such swings need the model's uniform layer, and may not be real. Near or below the simulated amounts of Si*, DFT's layers rebuild the face or react, so their saturation is unsure, and a real face may go on reacting.", "rev-vdW-DF2": 473.0, "r²SCAN+rVV10": 523.0, "optB88-vdW": 448.0, "RPBE": 398.0}], "agreement": {"margin": 25.0, "all methods but RPBE": {"on_each_member's_sign": {"agree": 4, "disagree": 0}, "on_each_pair's_order": {"agree": 5, "disagree": 0, "too_close_to_tell": 1}}, "all methods": {"on_each_member's_sign": {"agree": 4, "disagree": 0}, "on_each_pair's_order": {"agree": 4, "disagree": 0, "too_close_to_tell": 2}}, "r²SCAN+rVV10 against rev-vdW-DF2": {"on_each_member's_sign": {"agree": 4, "disagree": 0}, "on_each_pair's_order": {"agree": 5, "disagree": 0, "too_close_to_tell": 1}, "mean_difference": 43.8, "mean_absolute_difference_as_percent_of_the_mean_size": 9.0, "mean_absolute_difference_in_changes_between_members_as_percent_of_their_mean_size": 15.0}, "optB88-vdW against rev-vdW-DF2": {"on_each_member's_sign": {"agree": 4, "disagree": 0}, "on_each_pair's_order": {"agree": 5, "disagree": 0, "too_close_to_tell": 1}, "mean_difference": -12.5, "mean_absolute_difference_as_percent_of_the_mean_size": 2.6, "mean_absolute_difference_in_changes_between_members_as_percent_of_their_mean_size": 20.0}, "RPBE against rev-vdW-DF2": {"on_each_member's_sign": {"agree": 4, "disagree": 0}, "on_each_pair's_order": {"agree": 4, "disagree": 0, "too_close_to_tell": 2}, "mean_difference": -43.8, "mean_absolute_difference_as_percent_of_the_mean_size": 9.0, "mean_absolute_difference_in_changes_between_members_as_percent_of_their_mean_size": 55.0}}}, {"quantity": "the lowest temperature at which the precursor by itself goes on depositing its metal, or a carbide, nitride, oxide or phosphide of it, in K", "methods_and_checks": ["Our own mean-field simulations of thermal ALD on one face of the film, every 25 °C from 50 to 650 °C, with rate constants from plane-wave DFT: rev-vdW-DF2's structures and vibrations, and each functional's single points. Doses are 10 Pa of the precursor for 2 s and 100 Pa of each co-reactant for 10 s. optB88-vdW is close kin to rev-vdW-DF2, and RPBE has no dispersion, which can give a molecule a false barrier to landing. The model has only the film's own surface and buries free carbon only where a quantity says so, so it can miss the decomposition that ends a real window. It assumes that by-products never return, so that an uphill cycle can run, that a dose of Si or B limits itself, and that just one layer of a compound film can react in a cycle, and mixes freely. It also assumes that H and a co-reactant's own species don't crowd the precursor's, though in DFT's layers they do. Many windows rest on that, so a note gives rev-vdW-DF2's value with shared crowding where it differs. Each cycle has its own list of steps, whose choice can change a carbon-bearing precursor's growth hundreds of times, and decide whether there is any. A full layer can jam, since a step's products need their whole size in it, which can give a false lack of growth. Growth counts as the film's where it's near its composition, the precursor doesn't go on depositing with its residues, and no one foreign solid stays favoured, with over one atom a nm² of its foreign elements on the face, through all the doses (in unlimited growth, the precursor's) of the last cycle, or of most of the last ones where they swing. One usually is after some dose, so a real film may be impure. Growth doesn't count as self-limited where a longer dose of the precursor, or of a co-reactant with Al or Zn, was found to raise the deposit steeply, to several layers. All four functionals put every checked deposition from a halide, a carbonyl or RuO4 too far uphill, by about half of its enthalpy's mean size, so a lack of growth, or etching, may be false even where they agree. This model missed our pass mark against published processes (70% of each outcome right, and temperatures within 50 K, better than guessing their median and 75% in order). So did an earlier version, whose cases guided its changes. It ran at its own doses, on flat faces, and is fitted to no case, but wasn't built blind to any. Growth counted, self-limited or not, at any temperature that the paper tried, unless one foreign solid stayed favoured. The figures are rev-vdW-DF2's. Its new cases are too few for a pass. Of 6 processes that grew the metal, it grew it in 3, but all of those are just old cases with one more dose. In 6 that grew an oxide or a nitride, it grew no metal, but nothing else either. For 7 precursors, its temperatures of decomposition were a mean 219 K from the published ones (42% of the absolute temperature; +162 K with its sign), or 120 K (23%; +40 K) if their carbon can become graphite, against 85 K for guessing their median. Many of the published ones are only upper bounds, and one is disputed. On the old cases, which are no test of the changes, it grew the metal in 19 of the 24 that did (RPBE in 4, and rev-vdW-DF2 in 2 if every adsorbate crowds every other), and wrongly in 3 of the 11 that didn't. It was off by 78 K (16%; +58 K) in 18 lowest reported temperatures of growth, against 47 K for guessing, and by 267 K (50%; +255 K) in 8 of decomposition, or 126 K (24%; +37 K) with graphite, against 86 K. Temperatures outside 50 to 650 °C count as those ends, and without graphite 9 of the 15 precursors didn't decompose below 650 °C. Most of the processes that grew the metal burn the ligands of Ru, Rh or Ir, and none confirms the model's growth from a chloride, or of a silicide or an aluminide. The model also missed our pass mark on published processes for Co, Cu, Ni, Pt, W and four nitrides, with no silicide or aluminide among them. They were listed beforehand, but the model was then changed after runs on closely related cycles, and a few weren't calculated. In rev-vdW-DF2 it grew the metal in 13 of 15 that did (7 if every adsorbate crowds every other, and 4 in RPBE), though two of those were only a Cu precursor's own decomposition. The count stayed at 13 until more of nitrogen's steps were added, which made it 14, but that came after these results had been seen, so the gain is no test. It grew the metal in just 2 of 12 more that had been set aside as poorer tests. It grew a conducting nitride in 2 of 10 that did, and only from 450 °C. Of 28 that gave an oxide, another nitride or nothing, it wrongly grew the conductor in 11 (4 with that crowding), and nothing in 14. With O₂ or O₃ as the only co-reactant, all 12 processes of Co, Cu, Ni and W really gave oxides, but it gave the metal in 7. It was off by a mean 122 K (23% of the absolute temperature; +89 K with its sign) in 11 lowest reported temperatures of growth, most of all on the nitrides, against 79 K for guessing their median. In 11 temperatures of decomposition, many only bounds and none on Cu or Ni, it was off by 264 K (51%; +264 K), or 135 K (26%; +84 K) with graphite, against 66 K. Those figures count as 650 °C the 2 that didn't grow below that, and the 7 that didn't decompose (1 with graphite)."], "members": [{"member": "MnP-type RhSi(011)", "note": "Any metal from the precursor by itself grows at this compound face's rates, though it would soon cover the face, so such growth may be false. The precursor's carbon has no sink in the model's main runs, so any that stays shuts the face, and limits the growth by assumption. A lack of deposition by the precursor alone, or a window's upper end, is therefore no sign that it's stable. In the other limit, if its carbon can also become graphite with no barrier, which may be too easy, the precursor alone first goes on depositing at 325 °C in rev-vdW-DF2. Only bare C atoms and chains become graphite, so any other fragments can jam the face, and delay that by over 100 K. RhCl3 (which is assumed to be as volatile as RhI3) leaves as fast as its vapour pressure in the model allows at 550 to 625 °C in r²SCAN+rVV10. That rate is an upper bound, and the pressure can be several powers of ten off, so any etching, onset or end of growth there is unsure. Near or below the simulated amounts of Cl*, DFT's layers rebuild the face or react, so their saturation is unsure, and a real face may go on reacting.", "rev-vdW-DF2": 598.0, "r²SCAN+rVV10": 648.0, "optB88-vdW": 623.0, "RPBE": 648.0}, {"member": "Rh(100)", "note": "The precursor's carbon has no sink in the model's main runs, so any that stays shuts the face, and limits the growth by assumption. A lack of deposition by the precursor alone, or a window's upper end, is therefore no sign that it's stable. Only bare C atoms and chains become graphite, so any other fragments can jam the face, and delay that by over 100 K. RhCl3 (which is assumed to be as volatile as RhI3) leaves as fast as its vapour pressure in the model allows at 475 to 575 °C in rev-vdW-DF2; 550 to 650 °C in r²SCAN+rVV10; 525 to 650 °C in optB88-vdW. That rate is an upper bound, and the pressure can be several powers of ten off, so any etching, onset or end of growth there is unsure.", "rev-vdW-DF2": 473.0, "r²SCAN+rVV10": 548.0, "optB88-vdW": 473.0, "RPBE": 448.0}, {"member": "Rh(111)", "note": "The precursor's carbon has no sink in the model's main runs, so any that stays shuts the face, and limits the growth by assumption. A lack of deposition by the precursor alone, or a window's upper end, is therefore no sign that it's stable. In the other limit, if its carbon can also become graphite with no barrier, which may be too easy, the precursor alone first goes on depositing at 250 °C in rev-vdW-DF2. Only bare C atoms and chains become graphite, so any other fragments can jam the face, and delay that by over 100 K. RhCl3 (which is assumed to be as volatile as RhI3) leaves as fast as its vapour pressure in the model allows at 475 to 650 °C in rev-vdW-DF2; 550 to 650 °C in r²SCAN+rVV10; 525 to 650 °C in optB88-vdW. That rate is an upper bound, and the pressure can be several powers of ten off, so any etching, onset or end of growth there is unsure.", "rev-vdW-DF2": 523.0, "r²SCAN+rVV10": 573.0, "optB88-vdW": 523.0, "RPBE": 423.0}, {"member": "Rh(211)", "note": "In the model all sites are alike, and each fragment and top has the best place that was found, so on this face every site can act as the step's edge, and the terraces have no paths of their own. The precursor's carbon has no sink in the model's main runs, so any that stays shuts the face, and limits the growth by assumption. A lack of deposition by the precursor alone, or a window's upper end, is therefore no sign that it's stable. In the other limit, if its carbon can also become graphite with no barrier, which may be too easy, the precursor alone first goes on depositing at 175 °C in rev-vdW-DF2. Only bare C atoms and chains become graphite, so any other fragments can jam the face, and delay that by over 100 K. RhCl3 (which is assumed to be as volatile as RhI3) leaves as fast as its vapour pressure in the model allows at 475 to 575 °C in rev-vdW-DF2; 550 to 650 °C in r²SCAN+rVV10; 525 to 650 °C in optB88-vdW. That rate is an upper bound, and the pressure can be several powers of ten off, so any etching, onset or end of growth there is unsure.", "rev-vdW-DF2": 448.0, "r²SCAN+rVV10": 498.0, "optB88-vdW": 473.0, "RPBE": 423.0}], "agreement": {"margin": 25.0, "all methods but RPBE": {"on_each_member's_sign": {"agree": 4, "disagree": 0}, "on_each_pair's_order": {"agree": 4, "disagree": 0, "too_close_to_tell": 2}}, "all methods": {"on_each_member's_sign": {"agree": 4, "disagree": 0}, "on_each_pair's_order": {"agree": 3, "disagree": 0, "too_close_to_tell": 3}}, "r²SCAN+rVV10 against rev-vdW-DF2": {"on_each_member's_sign": {"agree": 4, "disagree": 0}, "on_each_pair's_order": {"agree": 4, "disagree": 0, "too_close_to_tell": 2}, "mean_difference": 56.2, "mean_absolute_difference_as_percent_of_the_mean_size": 11.0, "mean_absolute_difference_in_changes_between_members_as_percent_of_their_mean_size": 15.0}, "optB88-vdW against rev-vdW-DF2": {"on_each_member's_sign": {"agree": 4, "disagree": 0}, "on_each_pair's_order": {"agree": 5, "disagree": 0, "too_close_to_tell": 1}, "mean_difference": 12.5, "mean_absolute_difference_as_percent_of_the_mean_size": 2.4, "mean_absolute_difference_in_changes_between_members_as_percent_of_their_mean_size": 20.0}, "RPBE against rev-vdW-DF2": {"on_each_member's_sign": {"agree": 4, "disagree": 0}, "on_each_pair's_order": {"agree": 3, "disagree": 0, "too_close_to_tell": 3}, "mean_difference": -25.0, "mean_absolute_difference_as_percent_of_the_mean_size": 9.8, "mean_absolute_difference_in_changes_between_members_as_percent_of_their_mean_size": 90.0}}}, {"quantity": "the lowest temperature at which the precursor by itself goes on depositing if its carbon can also become graphite with no barrier, in K", "methods_and_checks": ["Our own mean-field simulations of thermal ALD on one face of the film, every 25 °C from 50 to 650 °C, with rate constants from plane-wave DFT: rev-vdW-DF2's structures and vibrations, and each functional's single points. Doses are 10 Pa of the precursor for 2 s and 100 Pa of each co-reactant for 10 s. optB88-vdW is close kin to rev-vdW-DF2, and RPBE has no dispersion, which can give a molecule a false barrier to landing. The model has only the film's own surface and buries free carbon only where a quantity says so, so it can miss the decomposition that ends a real window. It assumes that by-products never return, so that an uphill cycle can run, that a dose of Si or B limits itself, and that just one layer of a compound film can react in a cycle, and mixes freely. It also assumes that H and a co-reactant's own species don't crowd the precursor's, though in DFT's layers they do. Many windows rest on that, so a note gives rev-vdW-DF2's value with shared crowding where it differs. Each cycle has its own list of steps, whose choice can change a carbon-bearing precursor's growth hundreds of times, and decide whether there is any. A full layer can jam, since a step's products need their whole size in it, which can give a false lack of growth. Growth counts as the film's where it's near its composition, the precursor doesn't go on depositing with its residues, and no one foreign solid stays favoured, with over one atom a nm² of its foreign elements on the face, through all the doses (in unlimited growth, the precursor's) of the last cycle, or of most of the last ones where they swing. One usually is after some dose, so a real film may be impure. Growth doesn't count as self-limited where a longer dose of the precursor, or of a co-reactant with Al or Zn, was found to raise the deposit steeply, to several layers. All four functionals put every checked deposition from a halide, a carbonyl or RuO4 too far uphill, by about half of its enthalpy's mean size, so a lack of growth, or etching, may be false even where they agree. This model missed our pass mark against published processes (70% of each outcome right, and temperatures within 50 K, better than guessing their median and 75% in order). So did an earlier version, whose cases guided its changes. It ran at its own doses, on flat faces, and is fitted to no case, but wasn't built blind to any. Growth counted, self-limited or not, at any temperature that the paper tried, unless one foreign solid stayed favoured. The figures are rev-vdW-DF2's. Its new cases are too few for a pass. Of 6 processes that grew the metal, it grew it in 3, but all of those are just old cases with one more dose. In 6 that grew an oxide or a nitride, it grew no metal, but nothing else either. For 7 precursors, its temperatures of decomposition were a mean 219 K from the published ones (42% of the absolute temperature; +162 K with its sign), or 120 K (23%; +40 K) if their carbon can become graphite, against 85 K for guessing their median. Many of the published ones are only upper bounds, and one is disputed. On the old cases, which are no test of the changes, it grew the metal in 19 of the 24 that did (RPBE in 4, and rev-vdW-DF2 in 2 if every adsorbate crowds every other), and wrongly in 3 of the 11 that didn't. It was off by 78 K (16%; +58 K) in 18 lowest reported temperatures of growth, against 47 K for guessing, and by 267 K (50%; +255 K) in 8 of decomposition, or 126 K (24%; +37 K) with graphite, against 86 K. Temperatures outside 50 to 650 °C count as those ends, and without graphite 9 of the 15 precursors didn't decompose below 650 °C. Most of the processes that grew the metal burn the ligands of Ru, Rh or Ir, and none confirms the model's growth from a chloride, or of a silicide or an aluminide. The model also missed our pass mark on published processes for Co, Cu, Ni, Pt, W and four nitrides, with no silicide or aluminide among them. They were listed beforehand, but the model was then changed after runs on closely related cycles, and a few weren't calculated. In rev-vdW-DF2 it grew the metal in 13 of 15 that did (7 if every adsorbate crowds every other, and 4 in RPBE), though two of those were only a Cu precursor's own decomposition. The count stayed at 13 until more of nitrogen's steps were added, which made it 14, but that came after these results had been seen, so the gain is no test. It grew the metal in just 2 of 12 more that had been set aside as poorer tests. It grew a conducting nitride in 2 of 10 that did, and only from 450 °C. Of 28 that gave an oxide, another nitride or nothing, it wrongly grew the conductor in 11 (4 with that crowding), and nothing in 14. With O₂ or O₃ as the only co-reactant, all 12 processes of Co, Cu, Ni and W really gave oxides, but it gave the metal in 7. It was off by a mean 122 K (23% of the absolute temperature; +89 K with its sign) in 11 lowest reported temperatures of growth, most of all on the nitrides, against 79 K for guessing their median. In 11 temperatures of decomposition, many only bounds and none on Cu or Ni, it was off by 264 K (51%; +264 K), or 135 K (26%; +84 K) with graphite, against 66 K. Those figures count as 650 °C the 2 that didn't grow below that, and the 7 that didn't decompose (1 with graphite)."], "members": [{"member": "MnP-type RhSi(011)", "note": "Any metal from the precursor by itself grows at this compound face's rates, though it would soon cover the face, so such growth may be false. The precursor's carbon has no sink in the model's main runs, so any that stays shuts the face, and limits the growth by assumption. A lack of deposition by the precursor alone, or a window's upper end, is therefore no sign that it's stable. In the other limit, if its carbon can also become graphite with no barrier, which may be too easy, the precursor alone first goes on depositing at 325 °C in rev-vdW-DF2. Only bare C atoms and chains become graphite, so any other fragments can jam the face, and delay that by over 100 K. RhCl3 (which is assumed to be as volatile as RhI3) leaves as fast as its vapour pressure in the model allows at 550 to 625 °C in r²SCAN+rVV10. That rate is an upper bound, and the pressure can be several powers of ten off, so any etching, onset or end of growth there is unsure. Near or below the simulated amounts of Cl*, DFT's layers rebuild the face or react, so their saturation is unsure, and a real face may go on reacting.", "rev-vdW-DF2": 598.0, "r²SCAN+rVV10": 648.0, "optB88-vdW": 623.0, "RPBE": 648.0}, {"member": "Rh(100)", "note": "The precursor's carbon has no sink in the model's main runs, so any that stays shuts the face, and limits the growth by assumption. A lack of deposition by the precursor alone, or a window's upper end, is therefore no sign that it's stable. Only bare C atoms and chains become graphite, so any other fragments can jam the face, and delay that by over 100 K. RhCl3 (which is assumed to be as volatile as RhI3) leaves as fast as its vapour pressure in the model allows at 475 to 575 °C in rev-vdW-DF2; 550 to 650 °C in r²SCAN+rVV10; 525 to 650 °C in optB88-vdW. That rate is an upper bound, and the pressure can be several powers of ten off, so any etching, onset or end of growth there is unsure.", "rev-vdW-DF2": 473.0, "r²SCAN+rVV10": 548.0, "optB88-vdW": 473.0, "RPBE": 448.0}, {"member": "Rh(111)", "note": "The precursor's carbon has no sink in the model's main runs, so any that stays shuts the face, and limits the growth by assumption. A lack of deposition by the precursor alone, or a window's upper end, is therefore no sign that it's stable. In the other limit, if its carbon can also become graphite with no barrier, which may be too easy, the precursor alone first goes on depositing at 250 °C in rev-vdW-DF2. Only bare C atoms and chains become graphite, so any other fragments can jam the face, and delay that by over 100 K. RhCl3 (which is assumed to be as volatile as RhI3) leaves as fast as its vapour pressure in the model allows at 475 to 650 °C in rev-vdW-DF2; 550 to 650 °C in r²SCAN+rVV10; 525 to 650 °C in optB88-vdW. That rate is an upper bound, and the pressure can be several powers of ten off, so any etching, onset or end of growth there is unsure.", "rev-vdW-DF2": 523.0, "r²SCAN+rVV10": 573.0, "optB88-vdW": 523.0, "RPBE": 423.0}, {"member": "Rh(211)", "note": "In the model all sites are alike, and each fragment and top has the best place that was found, so on this face every site can act as the step's edge, and the terraces have no paths of their own. The precursor's carbon has no sink in the model's main runs, so any that stays shuts the face, and limits the growth by assumption. A lack of deposition by the precursor alone, or a window's upper end, is therefore no sign that it's stable. In the other limit, if its carbon can also become graphite with no barrier, which may be too easy, the precursor alone first goes on depositing at 175 °C in rev-vdW-DF2. Only bare C atoms and chains become graphite, so any other fragments can jam the face, and delay that by over 100 K. RhCl3 (which is assumed to be as volatile as RhI3) leaves as fast as its vapour pressure in the model allows at 475 to 575 °C in rev-vdW-DF2; 550 to 650 °C in r²SCAN+rVV10; 525 to 650 °C in optB88-vdW. That rate is an upper bound, and the pressure can be several powers of ten off, so any etching, onset or end of growth there is unsure.", "rev-vdW-DF2": 448.0, "r²SCAN+rVV10": 498.0, "optB88-vdW": 473.0, "RPBE": 423.0}], "agreement": {"margin": 25.0, "all methods but RPBE": {"on_each_member's_sign": {"agree": 4, "disagree": 0}, "on_each_pair's_order": {"agree": 4, "disagree": 0, "too_close_to_tell": 2}}, "all methods": {"on_each_member's_sign": {"agree": 4, "disagree": 0}, "on_each_pair's_order": {"agree": 3, "disagree": 0, "too_close_to_tell": 3}}, "r²SCAN+rVV10 against rev-vdW-DF2": {"on_each_member's_sign": {"agree": 4, "disagree": 0}, "on_each_pair's_order": {"agree": 4, "disagree": 0, "too_close_to_tell": 2}, "mean_difference": 56.2, "mean_absolute_difference_as_percent_of_the_mean_size": 11.0, "mean_absolute_difference_in_changes_between_members_as_percent_of_their_mean_size": 15.0}, "optB88-vdW against rev-vdW-DF2": {"on_each_member's_sign": {"agree": 4, "disagree": 0}, "on_each_pair's_order": {"agree": 5, "disagree": 0, "too_close_to_tell": 1}, "mean_difference": 12.5, "mean_absolute_difference_as_percent_of_the_mean_size": 2.4, "mean_absolute_difference_in_changes_between_members_as_percent_of_their_mean_size": 20.0}, "RPBE against rev-vdW-DF2": {"on_each_member's_sign": {"agree": 4, "disagree": 0}, "on_each_pair's_order": {"agree": 3, "disagree": 0, "too_close_to_tell": 3}, "mean_difference": -25.0, "mean_absolute_difference_as_percent_of_the_mean_size": 9.8, "mean_absolute_difference_in_changes_between_members_as_percent_of_their_mean_size": 90.0}}}, {"quantity": "the width of the film's window of self-limited growth up to 400 °C, in K (25 for each temperature in it)", "methods_and_checks": ["Our own mean-field simulations of thermal ALD on one face of the film, every 25 °C from 50 to 650 °C, with rate constants from plane-wave DFT: rev-vdW-DF2's structures and vibrations, and each functional's single points. Doses are 10 Pa of the precursor for 2 s and 100 Pa of each co-reactant for 10 s. optB88-vdW is close kin to rev-vdW-DF2, and RPBE has no dispersion, which can give a molecule a false barrier to landing. The model has only the film's own surface and buries free carbon only where a quantity says so, so it can miss the decomposition that ends a real window. It assumes that by-products never return, so that an uphill cycle can run, that a dose of Si or B limits itself, and that just one layer of a compound film can react in a cycle, and mixes freely. It also assumes that H and a co-reactant's own species don't crowd the precursor's, though in DFT's layers they do. Many windows rest on that, so a note gives rev-vdW-DF2's value with shared crowding where it differs. Each cycle has its own list of steps, whose choice can change a carbon-bearing precursor's growth hundreds of times, and decide whether there is any. A full layer can jam, since a step's products need their whole size in it, which can give a false lack of growth. Growth counts as the film's where it's near its composition, the precursor doesn't go on depositing with its residues, and no one foreign solid stays favoured, with over one atom a nm² of its foreign elements on the face, through all the doses (in unlimited growth, the precursor's) of the last cycle, or of most of the last ones where they swing. One usually is after some dose, so a real film may be impure. Growth doesn't count as self-limited where a longer dose of the precursor, or of a co-reactant with Al or Zn, was found to raise the deposit steeply, to several layers. All four functionals put every checked deposition from a halide, a carbonyl or RuO4 too far uphill, by about half of its enthalpy's mean size, so a lack of growth, or etching, may be false even where they agree. This model missed our pass mark against published processes (70% of each outcome right, and temperatures within 50 K, better than guessing their median and 75% in order). So did an earlier version, whose cases guided its changes. It ran at its own doses, on flat faces, and is fitted to no case, but wasn't built blind to any. Growth counted, self-limited or not, at any temperature that the paper tried, unless one foreign solid stayed favoured. The figures are rev-vdW-DF2's. Its new cases are too few for a pass. Of 6 processes that grew the metal, it grew it in 3, but all of those are just old cases with one more dose. In 6 that grew an oxide or a nitride, it grew no metal, but nothing else either. For 7 precursors, its temperatures of decomposition were a mean 219 K from the published ones (42% of the absolute temperature; +162 K with its sign), or 120 K (23%; +40 K) if their carbon can become graphite, against 85 K for guessing their median. Many of the published ones are only upper bounds, and one is disputed. On the old cases, which are no test of the changes, it grew the metal in 19 of the 24 that did (RPBE in 4, and rev-vdW-DF2 in 2 if every adsorbate crowds every other), and wrongly in 3 of the 11 that didn't. It was off by 78 K (16%; +58 K) in 18 lowest reported temperatures of growth, against 47 K for guessing, and by 267 K (50%; +255 K) in 8 of decomposition, or 126 K (24%; +37 K) with graphite, against 86 K. Temperatures outside 50 to 650 °C count as those ends, and without graphite 9 of the 15 precursors didn't decompose below 650 °C. Most of the processes that grew the metal burn the ligands of Ru, Rh or Ir, and none confirms the model's growth from a chloride, or of a silicide or an aluminide. The model also missed our pass mark on published processes for Co, Cu, Ni, Pt, W and four nitrides, with no silicide or aluminide among them. They were listed beforehand, but the model was then changed after runs on closely related cycles, and a few weren't calculated. In rev-vdW-DF2 it grew the metal in 13 of 15 that did (7 if every adsorbate crowds every other, and 4 in RPBE), though two of those were only a Cu precursor's own decomposition. The count stayed at 13 until more of nitrogen's steps were added, which made it 14, but that came after these results had been seen, so the gain is no test. It grew the metal in just 2 of 12 more that had been set aside as poorer tests. It grew a conducting nitride in 2 of 10 that did, and only from 450 °C. Of 28 that gave an oxide, another nitride or nothing, it wrongly grew the conductor in 11 (4 with that crowding), and nothing in 14. With O₂ or O₃ as the only co-reactant, all 12 processes of Co, Cu, Ni and W really gave oxides, but it gave the metal in 7. It was off by a mean 122 K (23% of the absolute temperature; +89 K with its sign) in 11 lowest reported temperatures of growth, most of all on the nitrides, against 79 K for guessing their median. In 11 temperatures of decomposition, many only bounds and none on Cu or Ni, it was off by 264 K (51%; +264 K), or 135 K (26%; +84 K) with graphite, against 66 K. Those figures count as 650 °C the 2 that didn't grow below that, and the 7 that didn't decompose (1 with graphite)."], "members": [{"member": "MnP-type RhSi(011)", "note": "With shared crowding, 50 K. Any metal from the precursor by itself grows at this compound face's rates, though it would soon cover the face, so such growth may be false. The precursor's carbon has no sink in the model's main runs, so any that stays shuts the face, and limits the growth by assumption. A lack of deposition by the precursor alone, or a window's upper end, is therefore no sign that it's stable. In the other limit, if its carbon can also become graphite with no barrier, which may be too easy, the precursor alone first goes on depositing at 325 °C in rev-vdW-DF2. Only bare C atoms and chains become graphite, so any other fragments can jam the face, and delay that by over 100 K. RhCl3 (which is assumed to be as volatile as RhI3) leaves as fast as its vapour pressure in the model allows at 550 to 625 °C in r²SCAN+rVV10. That rate is an upper bound, and the pressure can be several powers of ten off, so any etching, onset or end of growth there is unsure. In rev-vdW-DF2 at 275 °C more of the metal goes into Rh3Si4 than into RhSi. It counts as the film because the whole deposit is within 9 at.% of its composition. In rev-vdW-DF2 at 250 to 400 °C a dose converts or removes nearly all of the main solid in the one layer within reach, so with a deeper reach it might go on. Near or below the simulated amounts of Cl*, DFT's layers rebuild the face or react, so their saturation is unsure, and a real face may go on reacting."}, {"member": "Rh(100)", "note": "The precursor's carbon has no sink in the model's main runs, so any that stays shuts the face, and limits the growth by assumption. A lack of deposition by the precursor alone, or a window's upper end, is therefore no sign that it's stable. Only bare C atoms and chains become graphite, so any other fragments can jam the face, and delay that by over 100 K. RhCl3 (which is assumed to be as volatile as RhI3) leaves as fast as its vapour pressure in the model allows at 475 to 575 °C in rev-vdW-DF2; 550 to 650 °C in r²SCAN+rVV10; 525 to 650 °C in optB88-vdW. That rate is an upper bound, and the pressure can be several powers of ten off, so any etching, onset or end of growth there is unsure. It may be saturated, since one layer of Si or B can reduce about 70. At 75 °C in optB88-vdW the cycles don't settle, but swing, and their mean is given. Such swings need the model's uniform layer, and may not be real.", "rev-vdW-DF2": 0.0, "r²SCAN+rVV10": 0.0, "optB88-vdW": 0.0, "RPBE": 0.0}, {"member": "Rh(111)", "note": "The precursor's carbon has no sink in the model's main runs, so any that stays shuts the face, and limits the growth by assumption. A lack of deposition by the precursor alone, or a window's upper end, is therefore no sign that it's stable. In the other limit, if its carbon can also become graphite with no barrier, which may be too easy, the precursor alone first goes on depositing at 250 °C in rev-vdW-DF2. Only bare C atoms and chains become graphite, so any other fragments can jam the face, and delay that by over 100 K. RhCl3 (which is assumed to be as volatile as RhI3) leaves as fast as its vapour pressure in the model allows at 475 to 650 °C in rev-vdW-DF2; 550 to 650 °C in r²SCAN+rVV10; 525 to 650 °C in optB88-vdW. That rate is an upper bound, and the pressure can be several powers of ten off, so any etching, onset or end of growth there is unsure. It may be saturated, since one layer of Si or B can reduce about 70.", "rev-vdW-DF2": 0.0, "r²SCAN+rVV10": 0.0, "optB88-vdW": 0.0, "RPBE": 0.0}, {"member": "Rh(211)", "note": "In the model all sites are alike, and each fragment and top has the best place that was found, so on this face every site can act as the step's edge, and the terraces have no paths of their own. The precursor's carbon has no sink in the model's main runs, so any that stays shuts the face, and limits the growth by assumption. A lack of deposition by the precursor alone, or a window's upper end, is therefore no sign that it's stable. In the other limit, if its carbon can also become graphite with no barrier, which may be too easy, the precursor alone first goes on depositing at 175 °C in rev-vdW-DF2. Only bare C atoms and chains become graphite, so any other fragments can jam the face, and delay that by over 100 K. RhCl3 (which is assumed to be as volatile as RhI3) leaves as fast as its vapour pressure in the model allows at 475 to 575 °C in rev-vdW-DF2; 550 to 650 °C in r²SCAN+rVV10; 525 to 650 °C in optB88-vdW. That rate is an upper bound, and the pressure can be several powers of ten off, so any etching, onset or end of growth there is unsure. It may be saturated, since one layer of Si or B can reduce about 70. At 50 °C in rev-vdW-DF2; 100 °C in r²SCAN+rVV10 the cycles don't settle, but swing, and their mean is given. Such swings need the model's uniform layer, and may not be real. Near or below the simulated amounts of Si*, DFT's layers rebuild the face or react, so their saturation is unsure, and a real face may go on reacting.", "rev-vdW-DF2": 0.0, "r²SCAN+rVV10": 0.0, "optB88-vdW": 0.0, "RPBE": 0.0}]}]}